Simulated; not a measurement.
{"capacitor": "A film of wurtzite AlN (0001), 8 cation planes thick, at the polar bulk's lattice, between Al(111) electrodes, polarised upwards, with one N vacancy in the layer of cation plane 3", "model": "It's a periodic stack at 0 K, which starts as one domain with abrupt, coherent interfaces, though the search may move their outermost anions. One slab of the electrode joins the film's top to the next image's bottom, which shorts the capacitor. The cell's area is 58.3 Å², each plane has 7 of the film's cations, and the electrodes are strained onto it. Unless a change is named, the film starts stoichiometric, in whole bilayers. Polarisation is counted from the flat, layered form's, so it points to the metal-polar face.", "method": "Plane-wave PAW DFT in VASP 6.6.1 at 520 eV, with 4 irreducible k-points, Gaussian smearing of 0.15 eV and no spin. For each face the learned potential PET-MAD proposed structures, from a basin-hopping search of the registry and the outermost atoms' places, at one orientation of the electrode. Where it found several low ones, they were ranked by three DFT steps each, in a film of 6 cation planes whose middle was held as in the bulk. The whole stack's atoms and its third cell vector were then relaxed in r²SCAN+rVV10, with PET-MAD proposing the steps. Every other method is a single point on that structure. In that relaxed stack PET-MAD tried 7 anions to take. After three DFT steps its best starts had 0.00 eV and 0.02 eV (from the unrelaxed site) over the one that was relaxed in r²SCAN+rVV10, as a neutral cell. The defect repeats every 58 Å² (1.7×10¹⁴ cm⁻²), with its nearest image 8.2 Å away. A defect can trade electrons with the electrodes, and a charged one is then a sheet of charge, which can cost more than a dilute one would. The N goes to N₂ at 0 K, with no zero-point energy or correction of the molecule's binding. Where atoms took each other's sites, the defect is given where it ended. The emptied site is carried with the cation planes beside it. The bands' shifts are those of the electrostatic potential at the cations. A barrier is the distance from the Fermi level to the film's band edge, extrapolated to its outermost cations along the straight line of the electrostatic potential at its middle's atoms, whose slope is the field. In a polar (001) fluorite that line is fitted with a tail from each face, which falls to 31% a plane, so its field is the one that the middle would have without the faces' distortions. r²SCAN+rVV10's edges are those of a crystal that repeats the film's middle, on a Γ-centred mesh and without spin–orbit coupling. A layer's offset is null where it lacks a fifth or more of the bulk's anions.", "known_errors": "These energies have no measured values to be checked against. Faces of nearly the same energy can have very different barriers, and the search can miss a lower one. Between HfO₂, Hf₀.₅Zr₀.₅O₂ and ZrO₂ on one electrode, beyond the usual shift between those films, 30% of the barriers differed by over 0.25 eV (14% of their mean), and the worst by 2.5 eV, which can reverse the change on switching. So such a difference may come from the face that was found, and not from the film or electrode.", "numerical_checks": "The relaxation took 7 DFT points, and left a largest force of 0.019 eV/Å. A single point with spin ended with no moment over 0.05 µB.", "doubts": ["Some of these results are doubtful; see the notes after them."], "the_film's_bulk": {"lattice": "stress-free", "atoms_in_its_cell": 4, "that_cell's_r²SCAN+rVV10_edges_A": [3.101, 3.101, 4.968], "angles_deg": [90.0, 90.0, 120.0], "gaps_eV": {"r²SCAN+rVV10": 4.93, "PBEsol": 4.22, "LDA": 4.32, "RPBE": 4.34, "TASK": 6.01, "HSE06": 5.67}, "the_polar_phase's_r²SCAN+rVV10_polarisation_across_the_film_uC_per_cm2": 135.2, "its_PBEsol_optical_permittivity": 4.7}, "the_electrodes": {"crystal": "fcc Al", "face": "Al(111)", "r²SCAN+rVV10_bulk_a_b_c_A": [3.984, 3.984, 3.984], "principal_strains_to_fit_the_film_percent": [-2.9, -2.9], "atomic_planes": 5, "atoms_in_its_first_plane": {"Al": 9}}, "energy_to_make_it_eV": {"r²SCAN+rVV10": 5.8, "PBEsol": 5.13, "LDA": 5.63, "RPBE": 4.6, "the_methods_agree_in_sign": "yes", "PBEsol_on_a_finer_k-mesh": 5.11}, "without_the_defect": {"outcome": "It stays polar, with 100% of the bulk's polarisation across its middle.", "r²SCAN+rVV10_barriers_at_the_bottom_and_top_eV": {"for_electrons": [2.25, 2.35], "for_holes": [2.68, 2.58]}, "r²SCAN+rVV10_upward_field_MV_per_cm": 0.5}, "r²SCAN+rVV10_surroundings": {"the_emptied_site": {"height_above_the_bottom_cation_plane_A": 4.41, "its_nearest_atoms_before_A": "Al 1.88; Al 1.88; Al 1.88; Al 1.90", "and_after_A": "Al 1.87; Al 1.87; Al 1.87; Al 2.48"}, "electrons_that_the_electrode's_own_atoms_gain_at_the_bottom_and_top_by_Bader": [0.46, -0.04], "cation_planes_from_the_bottom": {"height_A": [0.0, 2.42, 5.0, 7.49, 9.98, 12.47, 14.96, 17.49], "cations'_offset_above_their_layer's_anions_A": [0.51, 0.5, 0.59, 0.6, 0.61, 0.61, 0.6, 0.64], "that_offset_in_the_bulk_A": [0.59, 0.59, 0.59, 0.59, 0.59, 0.59, 0.59, 0.59], "states_at_the_Fermi_level_per_eV_and_cation": [0.0039, 0.00059, 7.4e-05, 1e-05, 4e-05, 0.00034, 0.0043, 0.034], "cations'_mean_Bader_charge_e": [2.4, 2.4, 2.17, 2.4, 2.4, 2.4, 2.4, 2.1], "that_offset_without_the_defect_A": [0.58, 0.59, 0.59, 0.59, 0.59, 0.59, 0.59, 0.62], "the_defect's_shift_of_the_bands_against_the_Fermi_level_eV": [-0.5, -0.71, -1.0, -0.68, -0.51, -0.35, -0.18, -0.04]}}, "r²SCAN+rVV10_structure": {"formula": "N55Al101", "cell_A": [[-1.55, 8.056, 0.0], [-7.752, 2.685, 0.0], [-1.1, -1.083, 33.108]], "only_these_atoms_are_printed": "those within 4.5 Å of the defect", "the_emptied_site_x_y_z_A": [-3.12, 3.64, 4.41], "atoms_x_y_z_A": "N -6.22 5.44 1.92; N -7.77 8.12 1.92; N -4.67 8.12 1.92; Al -3.12 3.64 1.93; N -4.71 2.72 1.94; N -1.53 2.72 1.94; N -3.12 5.48 1.94; Al -6.24 3.65 2.50; Al -1.57 0.94 2.50; Al -1.56 6.34 2.50; Al -7.76 6.34 2.51; Al -4.68 6.33 2.51; Al -6.22 9.00 2.51; N -6.21 3.64 4.40; N -1.57 0.96 4.40; N -1.57 6.32 4.40; N -7.78 6.34 4.41; N -4.67 6.31 4.41; N -6.21 9.02 4.41; Al -4.66 2.75 5.00; Al -6.23 5.43 5.00; Al -1.58 2.75 5.00; Al -3.12 5.42 5.00; Al -4.66 8.11 5.00; Al -7.77 8.12 5.01; N -4.67 2.75 6.88; N -1.57 2.75 6.88; N -3.12 5.43 6.88; N -6.22 5.43 6.89; N -7.77 8.12 6.89; N -4.67 8.11 6.89; Al -6.22 3.64 7.49; Al -7.77 6.33 7.49; Al -1.57 0.95 7.49; Al -3.12 3.64 7.49; Al -4.67 6.33 7.49; Al -6.22 9.01 7.49; Al -1.57 6.33 7.49"}, "notes_on_the_results": {"doubts": ["In this stack, the bottom electrode's planes 1 and 2, counted from the film, rearranged, with atoms up to 1.2 Å (rms) from its crystal's sites.", "In the capacitor that it's compared with, the bottom electrode's planes 1 and 2, counted from the film, rearranged, with atoms up to 1.2 Å (rms) from its crystal's sites."]}, "run_times": ["r²SCAN+rVV10 relaxation of the film's bulk crystal in VASP (4 atoms): 126 s on 32 vCPUs (AMD EPYC).", "r²SCAN+rVV10, PBEsol, LDA, RPBE, TASK band edges of the film's bulk crystal in VASP (4 atoms): 22 s on 32 vCPUs (AMD EPYC).", "HSE06 band edges of the film's bulk crystal in VASP (4 atoms): 49 s on 32 vCPUs (AMD EPYC).", "r²SCAN+rVV10 Berry phases and PBEsol optical permittivity of the film's bulk crystal in VASP (4 atoms): 206 s on 32 vCPUs (Intel Xeon).", "r²SCAN+rVV10 relaxation of an electrode's bulk crystal in VASP (4 atoms): 194 s on 16 vCPUs (AMD EPYC).", "r²SCAN+rVV10 relaxation and single points of a molecule in VASP (2 atoms): 178 s on 16 vCPUs (AMD EPYC).", "search for an interface's structure with the learned potential PET-MAD, 2 runs (101 atoms): 590 to 599 s each on 32 vCPUs (AMD EPYC).", "first relaxation of a capacitor with the learned potential PET-MAD, 4 runs (129 to 157 atoms): 15 to 18 s each on 8 vCPUs (AMD EPYC).", "r²SCAN+rVV10 relaxation of a capacitor in VASP, with steps from PET-MAD, 7 runs (129 to 157 atoms): 1,293 to 2,738 s each on 32 vCPUs (AMD EPYC, Intel Xeon).", "search for a defect's site with the learned potential PET-MAD (157 atoms): 72 s on 32 vCPUs (AMD EPYC).", "r²SCAN+rVV10 single point of a capacitor in VASP, with Bader charges by critic2, 2 runs (156 to 157 atoms): 601 to 1,273 s each on 32 vCPUs (AMD EPYC).", "PBEsol, LDA, RPBE single points of a capacitor in VASP, 2 runs (156 to 157 atoms): 552 to 715 s each on 32 vCPUs (AMD EPYC, Intel Xeon).", "PBEsol single point of a capacitor in VASP, 2 runs (156 to 157 atoms): 469 to 482 s each on 32 vCPUs (AMD EPYC, Intel Xeon).", "r²SCAN+rVV10 single point of a capacitor with spin in VASP, 2 runs (156 to 157 atoms): 1,172 to 1,426 s each on 32 vCPUs (AMD EPYC).", "TASK single point of a capacitor in VASP (157 atoms): 613 s on 32 vCPUs (AMD EPYC).", "r²SCAN+rVV10 band edges and Berry phase of a crystal that repeats the film's middle in VASP (4 atoms): 48 s on 32 vCPUs (AMD EPYC)."]}